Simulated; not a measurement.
{"formula": "RbF4", "space_group": "P1", "property": "effective masses", "method": {"name": "r²SCAN without spin–orbit coupling or phonons, as the bare bands' conductivity masses, averaged over each edge's carriers at 300 K", "program": "The DFT code and BoltzTraP2 26.3.1", "known_error": "We have no test on bands as narrow as its holes', whose masses depend strongly on the functional, and whose real carriers often hop as small polarons, while in our tests the electrons' masses of 12 semiconductors were 8% off HSE06's."}, "notes": ["A carrier's mass is the harmonic mean over directions.", "The distance to the next band is the least at one k-point, among the states within 0.1 eV of the edge.", "Values are capped at 50 mₑ. A heavier mass is only rough, and the interpolation's noise can make it far too light.", "Coordinates of k are in the reciprocal axes of the conventional cell.", "The remaining notes are on the crystal's structure and ground state.", "DFT overbinds the F₃⁻ ion. In our test of the free ion, F⁻ and F₂ bind by 1.03 eV in CCSD(T), but by 1.76 in r²SCAN and 1.24 in HSE06. So a crystal that holds it can seem more stable than it is, by about that difference for each ion. In our tests on three salts of Br₃⁻ and I₃⁻, which are measured from the solid halogens, r²SCAN and HSE06 differed by under 0.1 eV, against 0.6 to 0.7 for those of F₃⁻.", "The gap of a halide in r²SCAN is typically 25 to 35% too narrow, by our tests."], "caution": "Some of these results are doubtful; see the notes after them.", "values": {"electron_mass_mₑ": 2.8, "electron_masses_by_direction_mₑ": {"along [1−10]": 0.95, "at 10° from [11−1]": "over 50", "at 7° from [111]": "over 50"}, "electron_density_of_states_mass_mₑ": 14, "effective_density_of_conduction_states_at_300_K_per_cm3": 1.4e+21, "conduction_bottom_at": "zone-boundary point k = (0, 0.5, 0.5)", "distance_to_the_next_conduction_band_eV": 0.07, "hole_mass_mₑ": 21, "hole_masses_by_direction_mₑ": {"at 8° from [1−10]": 8.6, "at 24° from [110]": 43, "at 14° from c": "over 50"}, "hole_density_of_states_mass_mₑ": 29, "effective_density_of_valence_states_at_300_K_per_cm3": 3.8e+21, "valence_top_at": "near k = (0.39, 0.03, −0.11)", "distance_to_the_next_valence_band_eV": 0.0}, "structure": {"cell": {"a": 4.538, "b": 5.398, "c": 7.608, "alpha": 89.14, "beta": 86.66, "gamma": 75.08}, "sites": [["Rb", "1a", 0, 0, 0], ["Rb", "1a", 0.4532, 0.6366, 0.4829], ["F", "1a", 0.2203, 0.2972, 0.7153], ["F", "1a", 0.2209, 0.3146, 0.2434], ["F", "1a", 0.4744, 0.0157, 0.2236], ["F", "1a", 0.5254, 0.0738, 0.7002], ["F", "1a", 0.5042, 0.4926, 1.0114], ["F", "1a", 0.6677, 0.6119, 0.8736], ["F", "1a", 0.878, 0.7997, 0.6841], ["F", "1a", 0.9746, 0.6117, 0.2584]], "relaxed_in": "r²SCAN", "starting_structure": "a guess, made by putting other elements into another crystal's structure, and relaxing or resizing it with learned potentials"}, "ground_state": {"method": "r²SCAN", "program": "dft", "energy_above_hull_meV_per_atom": 12, "magnetic_order": "none"}, "notes_on_the_results": {"notes": ["Electrons, whose edge lies at the zone-boundary point k = (0, 0.5, 0.5): 0.95 mₑ along [1−10], 470 at 10° from [11−1] and 3100 at 7° from [111], with a harmonic mean of 2.84. Their density-of-states mass, with all bands and valleys, is 14.3 mₑ. At the edge's own wavevector, the next band lies 0.08 eV higher. Among the states within 0.1 eV of the edge, that vertical distance falls to about 0.07 eV.", "Holes, whose edge lies at a point near k = (0.39, 0.03, −0.11): 8.63 mₑ at 8° from [1−10], 43.0 at 24° from [110] and 170 at 14° from c, with a harmonic mean of 20.7. Their density-of-states mass, with all bands and valleys, is 28.6 mₑ. At the edge's own wavevector, the next band lies 0.03 eV lower. Among the states within 0.1 eV of the edge, that vertical distance falls to zero.", "HSE06 puts the valence top at zone-boundary point k = (0, 0.5, 0.5), so the holes' masses may differ from these."]}, "run_times": {"this_property": ["r²SCAN single point with band energies, 5 runs (10 atoms, 60 k-points): from 7 s (bands at 158 k-points) to 32 s (bands at 304 k-points) on 16 vCPUs, summing to 96 s.", "r²SCAN single point with band energies (10 atoms, 60 k-points, bands at 2 k-points): 7 s on 4 vCPUs (AMD EPYC).", "BoltzTraP2, band interpolation and Boltzmann transport (10 atoms, 9 bands, 684 irreducible k-points): 14 s on 4 vCPUs (AMD EPYC).", "Together these used 27 vCPU-minutes."]}}